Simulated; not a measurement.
{"formula": "Rb3LuSb2O6", "space_group": "P-3m1", "property": "orbital make-up of the electronic states", "method": {"name": "r²SCAN, with Löwdin's projections of the states", "program": "our DFT code", "known_error": "In our tests on 61 crystals, our DFT code and VASP agreed within 0.05 eV on a centre and 1 point on a share nine times in ten, but another choice of orbitals often changes a share by 10 to 60% of itself, and typically moves a centre by 0.1 eV, or by 0.3 for an early metal's d and 0.7 for a metal's p."}, "notes": ["Our DFT code projects the states on free atoms' orbitals, made orthogonal by Löwdin's method, and our own script averages over energy, so counts and shares are approximate.", "A shell's centre is the mean energy of the middle 80% of its filled states, over all its element's atoms, and its marks are the means around their 10% and 90% points. Its count includes its share of the bonds, so a formally empty shell has one too.", "What a shell has below the lowest energy that is counted, as in the 2s bands of N, O and F, is left out, so its count can be short.", "Energies are from the valence-band top, and states are counted down to −12 eV, or −17 for Rb 4p and Sb 5s. A shell may have gaps between its marks, so its centre is a mean and needn't be a level. Weight in a distant band can pull a mark far out, and the centre too.", "The shares of the highest filled and the lowest empty state are means over any states that are degenerate with them. Those within 0.3 eV can differ, since a flatter band nearby can outweigh that state.", "The d shell of Lu is wide enough to take in part of the neighbours' states, so its weight in the filled states can be too high.", "r²SCAN puts Lu's filled 4f levels too high, so their centre is too shallow, and their share of the highest filled states can be too high.", "These states are calculated without spin–orbit coupling, which would split Lu 4f, Rb 4p and Sb 5p.", "The remaining notes are on the crystal's structure and ground state.", "The gap in r²SCAN is typically 20 to 30% too narrow, by our tests."], "caution": "Some of these results are doubtful; see the notes after them.", "values": {"filled_shells": {"Rb 4p": {"electrons_per_atom": 5.9, "centre_eV": -9.8, "lower_mark_eV": -10.3, "upper_mark_eV": -9.5}, "Lu 5d": {"electrons_per_atom": 1.3, "centre_eV": -2.85, "lower_mark_eV": -6.4, "upper_mark_eV": -1.2}, "Lu 4f": {"electrons_per_atom": 14.0, "centre_eV": -2.28, "lower_mark_eV": -2.5, "upper_mark_eV": -1.7}, "Sb 5s": {"electrons_per_atom": 1.3, "centre_eV": -6.61, "lower_mark_eV": -7.9, "upper_mark_eV": -0.8}, "Sb 5p": {"electrons_per_atom": 1.8, "centre_eV": -3.23, "lower_mark_eV": -4.8, "upper_mark_eV": -0.8}, "O 2p": {"electrons_per_atom": 5.1, "centre_eV": -2.21, "lower_mark_eV": -4.9, "upper_mark_eV": -0.9}}, "shares_within_0.3_eV_of_the_valence_band_top_percent": {"O 2p": 62, "Sb 5p": 15, "Sb 5s": 13, "Lu 4f": 4, "Lu 5d": 1, "the rest": 5}, "shares_within_0.3_eV_of_the_conduction_band_bottom_percent": {"Sb 5p": 42, "O 2p": 16, "Lu 5d": 2, "Sb 5s": 1, "the rest": 40}, "shares_of_the_highest_filled_state_percent": {"O 2p": 58, "Sb 5p": 17, "Sb 5s": 16, "Lu 4f": 4, "the rest": 5}, "shares_of_the_lowest_empty_state_percent": {"Sb 5p": 40, "O 2p": 14, "Lu 5d": 1, "the rest": 45}}, "structure": {"cell": {"a": 6.077, "c": 7.424}, "sites": [["Rb", "1a", 0, 0, 0], ["Rb", "2d", "1/3", "2/3", 0.3409], ["Lu", "1b", 0, 0, 0.5], ["Sb", "2d", "1/3", "2/3", 0.8], ["O", "6i", 0.1712, 0.8288, 0.6768]], "relaxed_in": "r²SCAN", "starting_structure": "a guess, made by putting other elements into another crystal's structure, and relaxing or resizing it with learned potentials"}, "ground_state": {"method": "r²SCAN", "program": "our DFT code", "energy_above_hull_meV_per_atom": 0, "magnetic_order": "none"}, "notes_on_the_results": {"notes": ["The highest energy at which Rb 4p holds most of the states is −9.50 eV, and the next band begins 1.30 eV above that.", "The rest of the states lies in shells that aren't named, such as most elements' outer s, or in no orbital, as between the atoms. At the conduction-band bottom it is so large that the named shells are a poor description. Most metals' empty p shells aren't projected on, so their neighbours' counts and shares take in part of that weight."]}, "run_times": {"this_property": ["Our DFT code, r²SCAN single point with density of states (12 atoms, 100 k-points, 968-point k-mesh for the density of states): 21 s on 16 vCPUs (Intel Xeon)."]}}